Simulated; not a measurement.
{"series": "Thermal ALD from MoF6 and SiCl4 and then H2", "what_changes": "the film or its face", "about": "These values are gathered from the members' own records, and the series may have further members that aren't given here. A pair of members is compared in the methods that have both. The methods disagree on it if two put it in opposite orders, each by more than any stated margin, and it's otherwise too close to tell if one is within that margin. Signs are counted likewise. A percentage is null where the mean size is within the margin. Agreement between methods doesn't show that they're right.", "quantities": [{"quantity": "the width of the film's window of self-limited growth up to 400 °C, in K (25 for each temperature in it)", "methods_and_checks": ["Our own mean-field simulations of thermal ALD on one face of the film, every 25 °C from 50 to 650 °C, with rate constants from plane-wave DFT: rev-vdW-DF2's structures and vibrations, and each functional's single points. Doses are 10 Pa of the precursor for 2 s and 100 Pa of each co-reactant for 10 s. optB88-vdW is close kin to rev-vdW-DF2, and RPBE has no dispersion, which can give a molecule a false barrier to landing. The model has only the film's own surface and buries free carbon only where a quantity says so, so it can miss the decomposition that ends a real window. It assumes that by-products never return, so that an uphill cycle can run, that a dose of Si or B limits itself, and that just one layer of a compound film can react in a cycle, and mixes freely. It also assumes that H and a co-reactant's own species don't crowd the precursor's, though in DFT's layers they do. Many windows rest on that, so a note gives rev-vdW-DF2's value with shared crowding where it differs. Each cycle has its own list of steps, whose choice can change a carbon-bearing precursor's growth hundreds of times, and decide whether there is any. A full layer can jam, since a step's products need their whole size in it, which can give a false lack of growth. Growth can be very sensitive to those sizes: making one residue 7% smaller cut one cycle's a hundredfold, and giving fragments that differ only in H their own sizes, in place of one, moved some onsets by over 200 K, in several functionals alike. Growth counts as the film's where it's near its composition, the precursor doesn't go on depositing with its residues, and no one foreign solid stays favoured, with over one atom a nm² of its foreign elements on the face, through all the doses (in unlimited growth, the precursor's) of the last cycle, or of most of the last ones where they swing. One usually is after some dose, so a real film may be impure. Growth doesn't count as self-limited where a longer dose of the precursor, or of a co-reactant with Al or Zn, was found to raise the deposit steeply, to several layers. All four functionals put every checked deposition from a halide, a carbonyl or RuO4 too far uphill, by about half of its enthalpy's mean size, so a lack of growth, or etching, may be false even where they agree. This model missed our pass mark against published processes (70% of each outcome right, and temperatures within 50 K, better than guessing their median and 75% in order). So did an earlier version, whose cases guided its changes. It ran at its own doses, on flat faces, and is fitted to no case, but wasn't built blind to any. Growth counted, self-limited or not, at any temperature that the paper tried, unless one foreign solid stayed favoured. The figures are rev-vdW-DF2's. Its new cases are too few for a pass. Of 6 processes that grew the metal, it grew it in 3, but all of those are just old cases with one more dose. In 6 that grew an oxide or a nitride, it grew no metal, but nothing else either. For 7 precursors, its temperatures of decomposition were a mean 219 K from the published ones (42% of the absolute temperature; +162 K with its sign), or 120 K (23%; +40 K) if their carbon can become graphite, against 85 K for guessing their median. Many of the published ones are only upper bounds, and one is disputed. On the old cases, which are no test of the changes, it grew the metal in 19 of the 24 that did (RPBE in 4, and rev-vdW-DF2 in 2 if every adsorbate crowds every other), and wrongly in 3 of the 11 that didn't. It was off by 78 K (16%; +58 K) in 18 lowest reported temperatures of growth, against 47 K for guessing, and by 267 K (50%; +255 K) in 8 of decomposition, or 126 K (24%; +37 K) with graphite, against 86 K. Temperatures outside 50 to 650 °C count as those ends, and without graphite 9 of the 15 precursors didn't decompose below 650 °C. Most of the processes that grew the metal burn the ligands of Ru, Rh or Ir, and none confirms the model's growth from a chloride, or of a silicide or an aluminide. The model also missed our pass mark on published processes for Co, Cu, Ni, Pt, W and four nitrides, with no silicide or aluminide among them. They were listed beforehand, but the model was then changed after runs on closely related cycles, and a few weren't calculated. In rev-vdW-DF2 it grew the metal in 13 of 15 that did (7 if every adsorbate crowds every other, and 4 in RPBE), though two of those were only a Cu precursor's own decomposition. The count stayed at 13 until more of nitrogen's steps were added, which made it 14, but that came after these results had been seen, so the gain is no test. It grew the metal in just 2 of 12 more that had been set aside as poorer tests. It grew a conducting nitride in 2 of 10 that did, and only from 450 °C. Of 28 that gave an oxide, another nitride or nothing, it wrongly grew the conductor in 11 (4 with that crowding), and nothing in 14. With O₂ or O₃ as the only co-reactant, all 12 processes of Co, Cu, Ni and W really gave oxides, but it gave the metal in 7. It was off by a mean 122 K (23% of the absolute temperature; +89 K with its sign) in 11 lowest reported temperatures of growth, most of all on the nitrides, against 79 K for guessing their median. In 11 temperatures of decomposition, many only bounds and none on Cu or Ni, it was off by 264 K (51%; +264 K), or 135 K (26%; +84 K) with graphite, against 66 K. Those figures count as 650 °C the 2 that didn't grow below that, and the 7 that didn't decompose (1 with graphite)."], "members": [{"member": "Mo₃Si(110)", "note": "Near or below the simulated amounts of F*, DFT's layers rebuild the face or react, so their saturation is unsure, and a real face may go on reacting.", "rev-vdW-DF2": 0.0, "r²SCAN+rVV10": 0.0, "optB88-vdW": 0.0, "RPBE": 0.0}, {"member": "Mo₅Si₃(110)", "note": "Near or below the simulated amounts of F*, DFT's layers rebuild the face or react, so their saturation is unsure, and a real face may go on reacting.", "rev-vdW-DF2": 0.0, "r²SCAN+rVV10": 0.0, "optB88-vdW": 0.0, "RPBE": 0.0}, {"member": "hexagonal MoSi₂(10-11)", "note": "Near or below the simulated amounts of F*, DFT's layers rebuild the face or react, so their saturation is unsure, and a real face may go on reacting.", "rev-vdW-DF2": 0.0, "r²SCAN+rVV10": 0.0, "optB88-vdW": 0.0, "RPBE": 0.0}, {"member": "tetragonal MoSi₂(110)", "note": "Up to 400 °C the film is etched as MoCl4 in only some functionals (350 to 400 °C in RPBE), so that may be their error. Near or below the simulated amounts of F*, DFT's layers rebuild the face or react, so their saturation is unsure, and a real face may go on reacting.", "rev-vdW-DF2": 0.0, "r²SCAN+rVV10": 0.0, "optB88-vdW": 0.0, "RPBE": 0.0}, {"member": "tetragonal MoSi₂(112)", "note": "Near or below the simulated amounts of F*, DFT's layers rebuild the face or react, so their saturation is unsure, and a real face may go on reacting.", "rev-vdW-DF2": 0.0, "r²SCAN+rVV10": 0.0, "optB88-vdW": 0.0, "RPBE": 0.0}], "agreement": {"margin": 25.0, "all methods but RPBE": {"on_each_member's_sign": {"agree": 0, "disagree": 0, "too_close_to_tell": 5}, "on_each_pair's_order": {"agree": 0, "disagree": 0, "too_close_to_tell": 10}}, "all methods": {"on_each_member's_sign": {"agree": 0, "disagree": 0, "too_close_to_tell": 5}, "on_each_pair's_order": {"agree": 0, "disagree": 0, "too_close_to_tell": 10}}, "r²SCAN+rVV10 against rev-vdW-DF2": {"on_each_member's_sign": {"agree": 0, "disagree": 0, "too_close_to_tell": 5}, "on_each_pair's_order": {"agree": 0, "disagree": 0, "too_close_to_tell": 10}, "mean_difference": 0.0, "mean_absolute_difference_as_percent_of_the_mean_size": null, "mean_absolute_difference_in_changes_between_members_as_percent_of_their_mean_size": null}, "optB88-vdW against rev-vdW-DF2": {"on_each_member's_sign": {"agree": 0, "disagree": 0, "too_close_to_tell": 5}, "on_each_pair's_order": {"agree": 0, "disagree": 0, "too_close_to_tell": 10}, "mean_difference": 0.0, "mean_absolute_difference_as_percent_of_the_mean_size": null, "mean_absolute_difference_in_changes_between_members_as_percent_of_their_mean_size": null}, "RPBE against rev-vdW-DF2": {"on_each_member's_sign": {"agree": 0, "disagree": 0, "too_close_to_tell": 5}, "on_each_pair's_order": {"agree": 0, "disagree": 0, "too_close_to_tell": 10}, "mean_difference": 0.0, "mean_absolute_difference_as_percent_of_the_mean_size": null, "mean_absolute_difference_in_changes_between_members_as_percent_of_their_mean_size": null}}}]}